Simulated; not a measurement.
{"series": "Diffusion of Be along the Σ5 (210)[001] symmetric tilt boundary of metals", "what_changes": "the host", "about": "These values are gathered from the members' own records, and the series may have further members that aren't given here. A pair of members is compared in the methods that have both. The methods disagree on it if two put it in opposite orders, each by more than any stated margin, and it's otherwise too close to tell if one is within that margin. Signs are counted likewise. A percentage is null where the mean size is within the margin. Agreement between methods doesn't show that they're right.", "quantities": [{"quantity": "activation energy in the easiest direction, in eV", "methods_and_checks": ["r²SCAN forms and saddles in the DFT code, from a learned potential's search, with the other methods as single points on those structures, scaled to their own lattices. They're at 0 K, with one defect in a small periodic cell. Each activation energy counts from the lowest state in its own cell, so a boundary that binds the mover can have a higher one than the crystal and still carry more. H, B, C, N and O were made to travel only as interstitials. This sort missed its lab check, of activation energies in metals. Differences between guests in one metal were off by 0.41 eV, or 148% of their measured size. Differences between metals' self-diffusion were off by 0.50 eV, or 54% of their measured size. Most guests' measurements are of the triple product, which includes segregation, and were compared with the route's top over the guest in the perfect crystal. The median of three of our higher-energy boundaries stood for a polycrystal. Each was taken in its easiest direction, though a real polycrystal needs the harder ones too."], "members": [{"member": "Cu (fcc)", "r²SCAN": 0.94, "PBEsol": 0.92, "RPBE": 0.84}, {"member": "Mo (bcc)", "r²SCAN": 2.01, "PBEsol": 2.05, "RPBE": 1.95}, {"member": "Rh (fcc)", "r²SCAN": 1.71, "PBEsol": 1.84, "RPBE": 1.59}, {"member": "Ir (fcc)", "r²SCAN": 2.28, "PBEsol": 2.38, "RPBE": 2.1}], "agreement": {"margin": 0.05, "all methods": {"on_each_member's_sign": {"agree": 4, "disagree": 0}, "on_each_pair's_order": {"agree": 6, "disagree": 0}}, "PBEsol against r²SCAN": {"on_each_member's_sign": {"agree": 4, "disagree": 0}, "on_each_pair's_order": {"agree": 6, "disagree": 0}, "mean_difference": 0.0625, "mean_absolute_difference_as_percent_of_the_mean_size": 4.2, "mean_absolute_difference_in_changes_between_members_as_percent_of_their_mean_size": 11.8}, "RPBE against r²SCAN": {"on_each_member's_sign": {"agree": 4, "disagree": 0}, "on_each_pair's_order": {"agree": 6, "disagree": 0}, "mean_difference": -0.115, "mean_absolute_difference_as_percent_of_the_mean_size": 6.6, "mean_absolute_difference_in_changes_between_members_as_percent_of_their_mean_size": 8.8}}}, {"quantity": "segregation energy of the lowest state, in eV (negative where it's bound)", "methods_and_checks": ["r²SCAN forms and saddles in the DFT code, from a learned potential's search, with the other methods as single points on those structures, scaled to their own lattices. They're at 0 K, with one defect in a small periodic cell. Each activation energy counts from the lowest state in its own cell, so a boundary that binds the mover can have a higher one than the crystal and still carry more. H, B, C, N and O were made to travel only as interstitials. This sort missed its lab check, of activation energies in metals. Differences between guests in one metal were off by 0.41 eV, or 148% of their measured size. Differences between metals' self-diffusion were off by 0.50 eV, or 54% of their measured size. Most guests' measurements are of the triple product, which includes segregation, and were compared with the route's top over the guest in the perfect crystal. The median of three of our higher-energy boundaries stood for a polycrystal. Each was taken in its easiest direction, though a real polycrystal needs the harder ones too."], "members": [{"member": "Cu (fcc)", "r²SCAN": -0.5, "PBEsol": -0.53, "RPBE": -0.5}, {"member": "Mo (bcc)", "r²SCAN": -1.53, "PBEsol": -1.45, "RPBE": -1.45}, {"member": "Rh (fcc)", "r²SCAN": -1.17, "PBEsol": -1.27, "RPBE": -1.13}, {"member": "Ir (fcc)", "r²SCAN": -1.12, "PBEsol": -1.24, "RPBE": -1.09}], "agreement": {"margin": 0.05, "all methods": {"on_each_member's_sign": {"agree": 4, "disagree": 0}, "on_each_pair's_order": {"agree": 5, "disagree": 0, "too_close_to_tell": 1}}, "PBEsol against r²SCAN": {"on_each_member's_sign": {"agree": 4, "disagree": 0}, "on_each_pair's_order": {"agree": 5, "disagree": 0, "too_close_to_tell": 1}, "mean_difference": -0.0425, "mean_absolute_difference_as_percent_of_the_mean_size": 7.6, "mean_absolute_difference_in_changes_between_members_as_percent_of_their_mean_size": 21.3}, "RPBE against r²SCAN": {"on_each_member's_sign": {"agree": 4, "disagree": 0}, "on_each_pair's_order": {"agree": 5, "disagree": 0, "too_close_to_tell": 1}, "mean_difference": 0.0375, "mean_absolute_difference_as_percent_of_the_mean_size": 3.5, "mean_absolute_difference_in_changes_between_members_as_percent_of_their_mean_size": 8.0}}}, {"quantity": "activation energy in the easiest direction less the perfect crystal's, in eV", "methods_and_checks": ["r²SCAN forms and saddles in the DFT code, from a learned potential's search, with the other methods as single points on those structures, scaled to their own lattices. They're at 0 K, with one defect in a small periodic cell. Each activation energy counts from the lowest state in its own cell, so a boundary that binds the mover can have a higher one than the crystal and still carry more. H, B, C, N and O were made to travel only as interstitials. This sort missed its lab check, of activation energies in metals. Differences between guests in one metal were off by 0.41 eV, or 148% of their measured size. Differences between metals' self-diffusion were off by 0.50 eV, or 54% of their measured size. Most guests' measurements are of the triple product, which includes segregation, and were compared with the route's top over the guest in the perfect crystal. The median of three of our higher-energy boundaries stood for a polycrystal. Each was taken in its easiest direction, though a real polycrystal needs the harder ones too."], "members": [{"member": "Cu (fcc)", "r²SCAN": -0.85, "PBEsol": -0.97, "RPBE": -0.74}, {"member": "Mo (bcc)", "r²SCAN": -1.94, "PBEsol": -1.91, "RPBE": -1.77}, {"member": "Rh (fcc)", "r²SCAN": -1.3, "PBEsol": -1.52, "RPBE": -1.19}, {"member": "Ir (fcc)", "r²SCAN": -1.24, "PBEsol": -1.48, "RPBE": -1.19}], "agreement": {"margin": 0.05, "all methods": {"on_each_member's_sign": {"agree": 4, "disagree": 0}, "on_each_pair's_order": {"agree": 5, "disagree": 0, "too_close_to_tell": 1}}, "PBEsol against r²SCAN": {"on_each_member's_sign": {"agree": 4, "disagree": 0}, "on_each_pair's_order": {"agree": 5, "disagree": 0, "too_close_to_tell": 1}, "mean_difference": -0.137, "mean_absolute_difference_as_percent_of_the_mean_size": 11.4, "mean_absolute_difference_in_changes_between_members_as_percent_of_their_mean_size": 27.3}, "RPBE against r²SCAN": {"on_each_member's_sign": {"agree": 4, "disagree": 0}, "on_each_pair's_order": {"agree": 5, "disagree": 0, "too_close_to_tell": 1}, "mean_difference": 0.11, "mean_absolute_difference_as_percent_of_the_mean_size": 8.3, "mean_absolute_difference_in_changes_between_members_as_percent_of_their_mean_size": 10.8}}}, {"quantity": "activation energy of that mover's dilute flux in the easiest direction less the perfect crystal's, in eV (with the segregation energy counted)", "methods_and_checks": ["r²SCAN forms and saddles in the DFT code, from a learned potential's search, with the other methods as single points on those structures, scaled to their own lattices. They're at 0 K, with one defect in a small periodic cell. Each activation energy counts from the lowest state in its own cell, so a boundary that binds the mover can have a higher one than the crystal and still carry more. H, B, C, N and O were made to travel only as interstitials. This sort missed its lab check, of activation energies in metals. Differences between guests in one metal were off by 0.41 eV, or 148% of their measured size. Differences between metals' self-diffusion were off by 0.50 eV, or 54% of their measured size. Most guests' measurements are of the triple product, which includes segregation, and were compared with the route's top over the guest in the perfect crystal. The median of three of our higher-energy boundaries stood for a polycrystal. Each was taken in its easiest direction, though a real polycrystal needs the harder ones too."], "members": [{"member": "Cu (fcc)", "r²SCAN": -1.35, "PBEsol": -1.5, "RPBE": -1.23}, {"member": "Mo (bcc)", "r²SCAN": -3.47, "PBEsol": -3.36, "RPBE": -3.22}, {"member": "Rh (fcc)", "r²SCAN": -2.46, "PBEsol": -2.79, "RPBE": -2.32}, {"member": "Ir (fcc)", "r²SCAN": -2.36, "PBEsol": -2.71, "RPBE": -2.27}], "agreement": {"margin": 0.05, "all methods": {"on_each_member's_sign": {"agree": 4, "disagree": 0}, "on_each_pair's_order": {"agree": 5, "disagree": 0, "too_close_to_tell": 1}}, "PBEsol against r²SCAN": {"on_each_member's_sign": {"agree": 4, "disagree": 0}, "on_each_pair's_order": {"agree": 6, "disagree": 0}, "mean_difference": -0.18, "mean_absolute_difference_as_percent_of_the_mean_size": 9.8, "mean_absolute_difference_in_changes_between_members_as_percent_of_their_mean_size": 24.1}, "RPBE against r²SCAN": {"on_each_member's_sign": {"agree": 4, "disagree": 0}, "on_each_pair's_order": {"agree": 5, "disagree": 0, "too_close_to_tell": 1}, "mean_difference": 0.15, "mean_absolute_difference_as_percent_of_the_mean_size": 6.2, "mean_absolute_difference_in_changes_between_members_as_percent_of_their_mean_size": 7.7}}}]}